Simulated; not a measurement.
{"formula": "LaRuZn2", "space_group": "Pnma", "property": "plasma frequency and Fermi velocity", "method": {"name": "r²SCAN", "program": "The DFT code and BoltzTraP2 26.3.1", "known_error": "In our tests on 28 metals, its plasma frequencies missed the measured ones by 13% in the median and were mostly too high, most of all in the magnets Fe and FeSn, at 1.7 and 2.6 times the measured."}, "notes": ["BoltzTraP2 interpolated the bands from 300 irreducible k-points. The sums over the Fermi surface are at 300 K, without spin–orbit coupling. The plasma frequency is Drude's, unscreened. All electrons are taken to have one mean free path λ, which isn't calculated. Correlations that make electrons heavier are left out."], "values": {"plasma_frequency_eV": 2.61, "rms_fermi_velocity_1e5_m_per_s": 2.75, "resistivity_times_mean_free_path_1e-16_ohm_m2": 21.6, "lowest_plasma_frequency_eV": 1.54, "highest_plasma_frequency_eV": 3.25, "resistivity_times_mean_free_path_along_best_axis_1e-16_ohm_m2": 13.4, "resistivity_times_mean_free_path_along_worst_axis_1e-16_ohm_m2": 58.8}, "structure": {"cell": {"a": 7.643, "b": 7.174, "c": 5.705}, "sites": [["La", "4c", 0.0515, 0.25, 0.0798], ["Ru", "4c", 0.3617, 0.25, 0.8227], ["Zn", "8d", 0.1483, 0.0588, 0.5733]], "relaxed_in": "r²SCAN", "starting_structure": "a guess, made by putting other elements into another crystal's structure, and relaxing or resizing it with learned potentials"}, "ground_state": {"method": "r²SCAN", "program": "dft", "energy_above_hull_meV_per_atom": 0, "magnetic_order": "none"}, "notes_on_the_results": {"notes": ["The plasma frequency is 3.25 eV along a, 2.73 along b and 1.54 along c, with a root mean square of 2.61. On their own k-mesh, these sums have 0.67 states per eV and atom at the Fermi level.", "The resistivity times λ is 13.4 × 10⁻¹⁶ Ω m² along a, 21.1 along b and 58.8 along c, with a harmonic mean of 21.6."]}, "run_times": {"this_property": ["r²SCAN single point with band energies, 5 runs (16 atoms, 160 k-points): from 15 s (bands at 54 k-points) to 34 s (bands at 320 k-points) on 16 vCPUs (AMD EPYC), summing to 2.2 min.", "BoltzTraP2, band interpolation and Boltzmann transport, 3 runs (16 atoms): from 2 s (7 bands, 54 irreducible k-points) to 3 s (8 bands, 300 irreducible k-points) on 4 vCPUs (AMD EPYC), summing to 7 s.", "Together these used 35 vCPU-minutes."]}}